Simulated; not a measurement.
{"property": "cleavage with guests", "host": "Cu", "host_structure": "fcc", "plane": "(1 1 1)", "guest": "Bi on Cu sites", "coverage": "18.09 per nm², which is 1 in 1 of the plane's own cells", "series": ["The cleavage of fcc Cu on (1 1 1), with guests on Cu sites, 1 in 1 cell", "The cleavage of fcc Cu on (1 1 1), with Bi on Cu sites"], "definition": "The guests lie in an ordered sheet at the cut. The work of separation is the energy to part the crystal at a cut, per unit area, and so is the sum of the two new faces' energies. The rigid one moves the two sides apart with no atom relaxed, and the traction is its slope with the opening. The relaxed work's change for each guest is the guest's energy on the new face less that in the crystal, which is the segregation energy in Rice and Wang's theory of embrittlement. A negative one weakens the crystal. The number of guests is fixed, as in a fast fracture, and every cell is neutral. The relaxed work takes them from their lowest form in the crystal to their lowest on a face, and the rigid one parts the crystal as it has relaxed around them. The rigid values are those of one cut. The cut one layer further along, or one that leaves the guests on the other half, can be weaker. Other defects of the same atoms in the crystal, such as an interstitial guest beside a vacancy, weren't searched, and may be lower. The z axis is the plane's normal, so a slab's upper face is (1 1 1).", "method": "r²SCAN in VASP 6.6.1 (a patched build), on 7 sites that are 14.4 Å thick, in a cell of 2.53 × 2.53 Å at 60°, with about 12.5 Å of vacuum once they're apart. The learned potential PET-MAD ranked the plane's cuts, of which r²SCAN's lowest was taken, and searched the clean faces for a reconstruction in this cell. It then relaxed the guest from the faces' outermost Cu sites, and from each sort of Cu site in the crystal, in 22 relaxations. r²SCAN relaxed the lowest forms, and every value and structure here is DFT's. In the crystal the plane's lattice was held, and the cell's lean and height relaxed on the coarser mesh, so the traction at no opening isn't quite zero. The search held that lean, so it may have missed a lower form that needs a slide. The guest was given no moment of its own in its relaxations. Proposed forms in which a layer peels off, or a whole dense plane of a clean face slides onto other sites, were left out, since in a metastable crystal they begin another phase. The slab's middle, with 1 of its atoms, was held as in the crystal. The rest was relaxed on 144 k-points, and the energy is on 432 k-points, with Methfessel–Paxton smearing of 0.3 eV and, where its faces differ, a dipole correction. A relaxation had that only if the slab has a gap and its two vacuum levels differ by over 1 eV. The closed cell has the same points in the plane, and its cut was opened by lengthening its third vector, with fewer points along that as it opens, which can move the curve's tail by up to 3% of the work. All values are from plane waves to 600 eV and the PAW datasets Cu_GW and Bi_d_GW. Stresses were corrected for the basis's Pulay stress. The clean cells were run without spin. PBEsol, RPBE and r²SCAN+rVV10 repeated the key energies, and the traction at r²SCAN's peak, as single points on its structures, strained to their own lattices, but for r²SCAN+rVV10, which is on r²SCAN's. The other functionals had the starting moments of r²SCAN's magnetic states, and tried no others. Bader's charges are from critic2. Neighbours are listed out to 3.08 Å, or to 1.22 times the nearest one's distance if that is more, and gaps are those on the k-mesh. There is no spin–orbit coupling, zero-point motion or temperature.", "known_errors": "On the cases calculated so far, the main method missed its check against published measurements, most of them taken from abstracts or at second hand: against solutes' measured enthalpies of segregation to elements' surfaces, the sign was right in 63 of 69. The size was off by 85% (0.33 eV) at the median of 30, and typically 1.7 times the measured one, and the order was right in 87% of the pairs whose measurements differ by over 30%. In a few tests, a finer k-mesh, a thicker slab or single points in a second code, our DFT code, moved a guest's change in the relaxed work by about 0.01 eV, or under 1% of its cell's work. A harder search of 9 random cases moved none by over 0.01 eV. Those forms are included, but a face, or a guest on a site, may have a lower one too. The changes in the rigid work and the traction depend far more on the guest's form, and on how it lies to the cut: with N in AlN, two equally low forms give the first as 0.0 and −1.0 eV. ", "doubts": ["Some of these results are doubtful; see the notes after them."], "change_in_the_relaxed_work_eV_per_guest": {"r2SCAN": -0.74, "PBEsol": -0.71, "RPBE": -0.6, "r2SCAN+rVV10": -0.76}, "agreement_on_that_change": "The methods agree on the sign. They span 0.16 eV, or 23% of their mean size.", "change_in_the_relaxed_work_percent": {"r2SCAN": -68.6, "PBEsol": -63.3, "RPBE": -74.2, "r2SCAN+rVV10": -58.8}, "change_in_the_rigid_work_eV_per_guest": {"r2SCAN": -0.75, "PBEsol": -0.72, "RPBE": -0.6, "r2SCAN+rVV10": -0.76}, "change_in_the_peak_traction_percent": {"r2SCAN": -75.1, "PBEsol": -68.1, "RPBE": -76.6, "r2SCAN+rVV10": -69.8}, "agreement_on_the_traction's_change": "The methods agree on the sign. They span 8.5 percentage points, or 12% of their mean size.", "relaxed_work_of_separation_J_per_m2": {"with_guests": {"r2SCAN": 0.987, "PBEsol": 1.206, "RPBE": 0.574, "r2SCAN+rVV10": 1.534}, "clean": {"r2SCAN": 3.14, "PBEsol": 3.29, "RPBE": 2.23, "r2SCAN+rVV10": 3.73}}, "peak_traction_GPa": {"with_guests": {"r2SCAN": 5.52, "PBEsol": 7.54, "RPBE": 4.05, "r2SCAN+rVV10": 7.27}, "clean": {"r2SCAN": 22.2, "PBEsol": 23.7, "RPBE": 17.3, "r2SCAN+rVV10": 24.0}}, "cut": {"bonds_broken_in_the_cell": "3 Cu–Cu of 2.53 Å", "outermost_atoms": "1 Cu on both faces", "gap_between_its_atomic_planes_ang": 2.06}, "perfect_crystal_r2SCAN": {"space_group": "Fm-3m (225)", "conventional_cell_to_which_the_indices_refer": {"a_ang": 3.573}, "atoms": [{"element": "Cu", "neighbours_ang": "12 Cu at 2.527", "bader_charge_e": 0.0}]}, "guest_in_the_crystal_r2SCAN": {"distance_from_the_cut's_middle_ang": 1.47, "neighbours_ang": "6 Bi at 2.527, 2 Cu at 2.955", "bader_charge_e": 0.09, "expansion_along_the_normal_on_the_coarser_mesh_ang": 1.67, "slide_of_the_two_halves_past_each_other_ang": 1.01, "starts_on_the_coarser_mesh": [{"start": "one of the search's", "energy_eV": 0.04, "distance_from_the_cut's_middle_ang": 1.48, "neighbours_ang": "6 Bi at 2.527"}, {"start": "one of the search's", "ended": "as the one given"}], "structure": {"cell_ang": [[2.527, 0.0, 0.0], [1.263, 2.188, 0.0], [-1.263, -0.277, 16.114]], "atoms_ang": ["Cu 1.337 0.453 1.760", "Cu 2.600 1.183 3.799", "Cu 3.864 1.902 5.849", "Cu 5.127 2.620 7.897", "Cu 6.390 3.339 9.946", "Cu 7.654 4.067 11.984", "Bi 7.654 4.291 14.929"]}}, "guest_on_a_face_r2SCAN": {"face": "upper", "height_over_the_host's_outermost_atom_ang": 2.95, "neighbours_ang": "6 Bi at 2.527, 1 Cu at 2.954", "bader_charge_e": 0.03, "work_function_eV": {"upper_face": 3.36, "lower_face": 4.85}, "starts_on_the_coarser_mesh": [{"start": "one of the search's", "ended": "as the one given"}], "structure": {"cell_ang": [[2.527, 0.0, 0.0], [1.263, 2.188, 0.0], [0.0, 0.0, 24.9]], "atoms_ang": ["Cu 1.261 0.726 6.297", "Cu 2.524 1.456 8.337", "Cu 3.788 2.185 10.390", "Cu 5.051 2.915 12.439", "Cu 6.314 3.644 14.491", "Cu 7.578 4.373 16.525", "Bi 7.578 4.373 19.479"]}}, "clean_slab_r2SCAN": {"work_function_eV": 4.84, "largest_move_from_the_crystal's_sites_ang": 0.03}, "rigid_opening_with_guests_r2SCAN": {"columns": ["opening_ang", "energy_J_per_m2", "traction_GPa"], "rows": ["0 | 0.0 | -0.24", "0.25 | 0.069 | 4.56", "0.45 | 0.173 | 5.49", "0.56 | 0.233 | 5.52", "0.65 | 0.282 | 5.52", "0.9 | 0.412 | 4.9", "1.4 | 0.623 | 3.54", "2.2 | 0.825 | 1.68", "apart | 0.989 | –"]}, "rigid_opening_clean_r2SCAN": {"columns": ["opening_ang", "energy_J_per_m2", "traction_GPa"], "rows": ["0 | 0.0 | -0.08", "0.25 | 0.274 | 18.6", "0.45 | 0.696 | 22.2", "0.65 | 1.135 | 21.2", "0.9 | 1.623 | 17.7", "1.4 | 2.32 | 10.6", "2.2 | 2.868 | 4.16", "apart | 3.149 | –"]}, "notes_on_the_results": {"doubts": ["The guests by themselves part the crystal by 1.7 Å, so the work is only what is left of it. A work under about 0.02 J/m², or a traction under about 0.5 GPa, is within its error of zero."]}, "run_times": ["r²SCAN relaxation of the crystal, in VASP (1 atoms): 227 s on 16 vCPUs (AMD EPYC).", "a search of cuts and their faces on the learned potential PET-MAD (7 atoms): 66 s on 16 vCPUs (Intel Xeon).", "r²SCAN relaxation of a slab, in VASP, 3 runs (7 atoms): 52 to 166 s each on 16 vCPUs (AMD EPYC).", "r²SCAN relaxation of a slab, from a shake, in VASP, 2 runs (7 atoms): 236 to 262 s each on 16 vCPUs (AMD EPYC).", "a search of faces in a wider cell on the learned potential PET-MAD (7 atoms): 79 s on 16 vCPUs (AMD EPYC).", "a search of a guest's sites on the learned potential PET-MAD (7 atoms): 78 s on 16 vCPUs (AMD EPYC).", "r²SCAN single point of the closed cell, in VASP, 3 runs (7 atoms): 65 to 757 s each on 16 vCPUs (AMD EPYC, Intel Xeon).", "r²SCAN single point of a slab, in VASP, 4 runs (7 atoms): 76 to 171 s each on 16 vCPUs (AMD EPYC).", "r²SCAN single point of a partly opened cut, in VASP, 13 runs (7 atoms): 100 to 451 s each on 16 vCPUs (AMD EPYC, Intel Xeon).", "PBEsol relaxation of the crystal, in VASP (1 atoms): 38 s on 16 vCPUs (AMD EPYC).", "PBEsol single point of the closed cell, in VASP, 2 runs (7 atoms): 56 to 302 s each on 16 vCPUs (AMD EPYC, Intel Xeon).", "PBEsol single point of a slab, in VASP, 4 runs (7 atoms): 40 to 183 s each on 16 vCPUs (AMD EPYC, Intel Xeon).", "PBEsol single point of a partly opened cut, in VASP, 2 runs (7 atoms): 58 to 179 s each on 16 vCPUs (AMD EPYC).", "RPBE relaxation of the crystal, in VASP (1 atoms): 43 s on 16 vCPUs (AMD EPYC).", "RPBE single point of the closed cell, in VASP, 2 runs (7 atoms): 90 to 522 s each on 16 vCPUs (AMD EPYC, Intel Xeon).", "RPBE single point of a slab, in VASP, 4 runs (7 atoms): 57 to 133 s each on 16 vCPUs (AMD EPYC).", "RPBE single point of a partly opened cut, in VASP, 2 runs (7 atoms): 46 to 247 s each on 16 vCPUs (Intel Xeon).", "r²SCAN+rVV10 single point of the closed cell, in VASP, 2 runs (7 atoms): 186 to 848 s each on 16 vCPUs (AMD EPYC).", "r²SCAN+rVV10 single point of a slab, in VASP, 4 runs (7 atoms): 123 to 297 s each on 16 vCPUs (AMD EPYC, Intel Xeon).", "r²SCAN+rVV10 single point of a partly opened cut, in VASP, 2 runs (7 atoms): 176 to 358 s each on 16 vCPUs (AMD EPYC).", "r²SCAN relaxation of the crystal with its guest, in VASP, 2 runs (7 atoms): 373 to 592 s each on 16 vCPUs (Intel Xeon)."]}